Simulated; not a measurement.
{"formula": "SrPtAuSn2", "space_group": "P4/nmm", "property": "Bader charges", "method": {"name": "r²SCAN, with Bader's analysis of the density", "program": "our DFT code", "known_error": "In our tests on over 100 crystals, our DFT code's and VASP's mean charges of an element differed by 0.01 e in the median, and by about 0.3 e at most, in perchlorates, where our DFT code's match a calculation with all the electrons."}, "notes": ["Sites are numbered by element in the order of the structure's list, and are given only where an element's atoms differ by 0.05 e or more.", "A Bader charge is not an oxidation state: in a salt it's usually smaller, and in an alloy it also counts how the atoms share the space.", "Our own script averages the atoms' charges, and gives any maximum of the density on a bond between two like atoms of a non-metal or metalloid to those atoms.", "Electrons between the atoms, as in an electride, count as an atom's unless the density has a maximum there.", "The values leave out spin–orbit coupling."], "values": {"mean_charges_e": {"Sr": 1.44, "Pt": -1.45, "Au": -0.88, "Sn": 0.44}, "charges_of_unlike_sites_e": {"Sn1": 0.52, "Sn2": 0.35}, "mean_basin_volumes_Å3": {"Sr": 19.7, "Pt": 28.6, "Au": 26.7, "Sn": 22.5}}, "structure": {"origin_choice": 2, "cell": {"a": 4.723, "c": 10.766}, "sites": [["Sr", "2c", 0.25, 0.25, 0.2459], ["Pt", "2c", 0.25, 0.25, 0.6194], ["Au", "2a", 0.75, 0.25, 0], ["Sn", "2b", 0.75, 0.25, 0.5], ["Sn", "2c", 0.25, 0.25, 0.8633]], "relaxed_in": "r²SCAN", "starting_structure": "a guess, made by putting other elements into another crystal's structure, and relaxing or resizing it with learned potentials"}, "ground_state": {"method": "r²SCAN", "program": "our DFT code", "energy_above_hull_meV_per_atom": 0, "magnetic_order": "none"}, "run_times": {"this_property": ["Our DFT code, r²SCAN single point with Bader charges (10 atoms, 384 k-points): 32 s on 4 vCPUs (AMD EPYC)."]}}